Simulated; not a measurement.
{"series": "Wet etching of SiF₃–CH₃ by H₃O⁺ (hydrolysis)", "what_changes": "the number of explicit waters", "about": "These values are gathered from the members' own records, and the series may have further members that aren't given here. A pair of members is compared in the methods that have both. The methods disagree on it if two put it in opposite orders, each by more than any stated margin, and it's otherwise too close to tell if one is within that margin. Signs are counted likewise. A percentage is null where the mean size is within the margin. Agreement between methods doesn't show that they're right.", "quantities": [{"quantity": "the free-energy barrier at 25 °C, in kJ/mol, as the largest rise from the separate reactants, their complex or an intermediate", "methods_and_checks": ["Each cluster is a free molecule, whose name gives the bond that breaks after a dash, or as atoms 1 and 2 of its SMILES, and one step's rate isn't a film's etch rate. The functionals' values are def2-TZVPD single points by PySCF 2.15.1, in SMD water unless another continuum is named, on B3LYP-D4's structures, which a learned potential proposed, and with B3LYP-D4's vibrations. Any CCSD(T) is Psi4 1.11's DLPNO, with MP2's correction to the basis limit and ωB97M-V's solvation. The separate reactants are the cluster alone, and the etchant with its waters, each at 1 mol/L but for water, which is pure. Every method's barrier is along the path whose top is the lowest found by ωB97M-V, though it may start from a minimum beside that path, and every method's highest free energy is on that same path, which needn't be the lowest by the other methods. These calculations missed their check against measurements. ωB97M-V's barriers are 13 kJ/mol (17%) off on average for molecules in water, and order 49 of 53 clearly different pairs rightly, but its differences are about as far off as the measured ones are large. Against films' etch rates it's 27 kJ/mol (30%) off for Si, Ge and their compounds, and 44 (54%) too low for metals' oxides. It orders only 24 of 35 clear pairs of films rightly, and wrongly makes nitride faster than silica in dilute HF, and Ge slower than Si in H₂O₂.", {"for": ["no further water molecules", "1 further water molecule"], "about": "The continuum alone hydrates a small ion too weakly, so with few waters the separate reactants lie too high, by tens of kJ/mol where there are none, and the levels above them are too low. The barrier can still be much higher, with so little water to carry a proton or hydrate the group that leaves."}, "Water's own path also runs in such a bath, so a barrier above water's doesn't mean that this etchant slows the step.", {"for": ["2 further water molecules", "3 further water molecules", "4 further water molecules", "6 further water molecules"], "about": "H₃O⁺ has to stay beside the bond, and one of its own few waters attacks, so its barrier is probably higher than in a bath. "}], "members": [{"member": "no further water molecules", "note": "Direct.", "ωB97M-V": 188.6, "PBE0-D3(BJ)": 183.7, "r²SCAN-D4": 175.7, "LC-ωPBE-D3(BJ)": 187.5, "CCSD(T)": 199.8, "ωB97M-V in C-PCM": 178.9}, {"member": "1 further water molecule", "note": "Associative. Its record lists a doubt.", "ωB97M-V": 202.7, "PBE0-D3(BJ)": 201.3, "r²SCAN-D4": 190.5, "LC-ωPBE-D3(BJ)": 202.0, "CCSD(T)": 210.5, "ωB97M-V in C-PCM": 205.8}, {"member": "2 further water molecules", "note": "Associative.", "PBE0-D3(BJ)": 181.2, "r²SCAN-D4": 167.8, "LC-ωPBE-D3(BJ)": 182.4, "CCSD(T)": 198.8, "ωB97M-V in C-PCM": 198.3}, {"member": "3 further water molecules", "note": "Associative.", "PBE0-D3(BJ)": 178.3, "r²SCAN-D4": 164.7, "LC-ωPBE-D3(BJ)": 182.0, "CCSD(T)": 198.6, "ωB97M-V in C-PCM": 198.5}, {"member": "4 further water molecules", "note": "Associative.", "ωB97M-V": 170.6, "PBE0-D3(BJ)": 164.9, "r²SCAN-D4": 151.5, "LC-ωPBE-D3(BJ)": 168.0, "CCSD(T)": 183.4, "ωB97M-V in C-PCM": 183.5}, {"member": "6 further water molecules", "note": "Associative.", "ωB97M-V": 161.4, "PBE0-D3(BJ)": 155.2, "r²SCAN-D4": 140.2, "LC-ωPBE-D3(BJ)": 160.5, "ωB97M-V in C-PCM": 172.7}]}, {"quantity": "the path's highest free energy above the separate reactants at 25 °C, in kJ/mol", "methods_and_checks": ["Each cluster is a free molecule, whose name gives the bond that breaks after a dash, or as atoms 1 and 2 of its SMILES, and one step's rate isn't a film's etch rate. The functionals' values are def2-TZVPD single points by PySCF 2.15.1, in SMD water unless another continuum is named, on B3LYP-D4's structures, which a learned potential proposed, and with B3LYP-D4's vibrations. Any CCSD(T) is Psi4 1.11's DLPNO, with MP2's correction to the basis limit and ωB97M-V's solvation. The separate reactants are the cluster alone, and the etchant with its waters, each at 1 mol/L but for water, which is pure. Every method's barrier is along the path whose top is the lowest found by ωB97M-V, though it may start from a minimum beside that path, and every method's highest free energy is on that same path, which needn't be the lowest by the other methods. These calculations missed their check against measurements. ωB97M-V's barriers are 13 kJ/mol (17%) off on average for molecules in water, and order 49 of 53 clearly different pairs rightly, but its differences are about as far off as the measured ones are large. Against films' etch rates it's 27 kJ/mol (30%) off for Si, Ge and their compounds, and 44 (54%) too low for metals' oxides. It orders only 24 of 35 clear pairs of films rightly, and wrongly makes nitride faster than silica in dilute HF, and Ge slower than Si in H₂O₂.", {"for": ["no further water molecules", "1 further water molecule"], "about": "The continuum alone hydrates a small ion too weakly, so with few waters the separate reactants lie too high, by tens of kJ/mol where there are none, and the levels above them are too low. The barrier can still be much higher, with so little water to carry a proton or hydrate the group that leaves."}, "Water's own path also runs in such a bath, so a barrier above water's doesn't mean that this etchant slows the step.", {"for": ["2 further water molecules", "3 further water molecules", "4 further water molecules", "6 further water molecules"], "about": "H₃O⁺ has to stay beside the bond, and one of its own few waters attacks, so its barrier is probably higher than in a bath. "}], "members": [{"member": "no further water molecules", "ωB97M-V": 188.6, "PBE0-D3(BJ)": 183.7, "r²SCAN-D4": 175.7, "LC-ωPBE-D3(BJ)": 187.5, "CCSD(T)": 199.8, "ωB97M-V in C-PCM": 178.9}, {"member": "1 further water molecule", "ωB97M-V": 202.7, "PBE0-D3(BJ)": 201.3, "r²SCAN-D4": 190.5, "LC-ωPBE-D3(BJ)": 202.0, "CCSD(T)": 210.5, "ωB97M-V in C-PCM": 205.8}, {"member": "2 further water molecules", "PBE0-D3(BJ)": 181.2, "r²SCAN-D4": 167.8, "LC-ωPBE-D3(BJ)": 182.4, "CCSD(T)": 198.8, "ωB97M-V in C-PCM": 198.3}, {"member": "3 further water molecules", "PBE0-D3(BJ)": 178.3, "r²SCAN-D4": 164.7, "LC-ωPBE-D3(BJ)": 182.0, "CCSD(T)": 198.6, "ωB97M-V in C-PCM": 198.5}, {"member": "4 further water molecules", "ωB97M-V": 170.6, "PBE0-D3(BJ)": 164.9, "r²SCAN-D4": 151.5, "LC-ωPBE-D3(BJ)": 168.0, "CCSD(T)": 183.4, "ωB97M-V in C-PCM": 183.5}, {"member": "6 further water molecules", "ωB97M-V": 161.4, "PBE0-D3(BJ)": 155.2, "r²SCAN-D4": 140.2, "LC-ωPBE-D3(BJ)": 160.5, "ωB97M-V in C-PCM": 172.7}]}]}